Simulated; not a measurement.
{"material": "P6₃mc AlN(11-20) on I4/mmm Ba₄As₂O(001)", "family": "junctions of semiconductors and insulators", "design": {"substrate": "Ba4As2O", "film": "AlN", "fit": 1}, "method": "One abrupt interface between two stoichiometric slabs in vacuum, at 0 K, with the film strained to the substrate. Indices are on the axes of each space group's standard setting. Each crystal was relaxed beforehand in r²SCAN+rVV10 in VASP. The learned potential PET-MAD ranked its faces and endings, and with D3 chose the arrangement, and but for magnetic metals and some other magnets set the film's thinning and inner displacements and each slab's far face, which DFT holds as they are. r²SCAN+rVV10 in our DFT code (PAW, 480 eV, dipole correction) relaxed up to 6 Å on each side of the interface, and the same atoms of each slab alone, for up to three pairs of endings. The values are those of the pair with the highest work of separation less the cost of its two cuts, which is the potential's less what the bare slabs gain in DFT. Band edges are those of the unstrained bulk crystals in HSE06, plus any spin–orbit shift from r²SCAN in VASP, lined up by the atoms' potentials in each slab's middle, and followed to the interface along any field there.", "check_against_measurements": {"summary": "The valence offsets were compared with published measurements on 103 pairs, whatever face was measured, and the conduction offsets on 40, many of them derived from measured gaps. They were 0.91 and 0.93 eV off (root mean square). Half of the valence offsets were within 0.38 eV, but 19 missed by over 1 eV, and the worst by 3.9 eV. Sorted afterwards, those with a face that is said to be made neutral by a partly filled plane, or with a warning of a field, did no better than predicting no change, and those with a gap of over 6 eV were about 1.2 eV off. The work and the dipole are unchecked. About a fifth of the library was added after this comparison: most of its magnets, ordered alloys and semimetals, every crystal of over 24 atoms, and those with Pr, Nd or a noble gas.", "properties": {"valence offset": {"bar": "missed, with a mean error in a change of 0.92 eV, against a bar of 0.35 and 1.76 for predicting no change", "least_change_taken_as_resolved": "0.95 eV"}, "conduction offset": {"bar": "missed, with a mean error in a change of 0.70 eV, against a bar of 0.35 and 1.42 for predicting no change", "least_change_taken_as_resolved": "0.95 eV"}}}, "known_limit": "Our DFT code often warns that a k-mesh, which is shifted off Γ, lacks the crystal's symmetry. For 107 bulk crystals with that warning, the HSE06 gaps were within 0.1 eV of VASP's. Its effect on the slabs is untested.", "warnings": ["Nothing tests how far the two crystals would react in time, or whether this interface could be grown. Other faces, endings or oxygen contents can give very different values."], "substrate": {"formula": "Ba4As2O", "space_group": "I4/mmm", "lattice_lengths_A": [5.136, 5.136, 17.242], "face": "(001)", "cells_in_the_ending": 1, "outer_planes_before_relaxing": "Ba, As at 0.7 Å", "on_the_relaxed_bare_face": "each element's outermost atom lies at a depth of 0.0 Å for Ba, 0.7 Å for As and 2.6 Å for O", "hse06_gap_eV": 1.13, "r2scan_rvv10_gap_without_spin_orbit_coupling_eV": 0.94, "spin_orbit_coupling_included": true, "bare_ionisation_energy_eV": 3.27, "bare_electron_affinity_eV": 2.13}, "film": {"formula": "AlN", "space_group": "P6_3mc", "lattice_lengths_A": [3.102, 3.102, 4.972], "face": "(11-20)", "cells_in_the_ending": 1, "outer_planes_before_relaxing": "Al₂N₂, Al₂N₂ at 1.6 Å", "on_the_relaxed_bare_face": "each element's outermost atom lies at a depth of 0.0 Å for N and 0.2 Å for Al", "note": "The lattice lengths are the unstrained crystal's, and the bare levels the strained film's.", "hse06_gap_eV": 5.64, "r2scan_rvv10_gap_without_spin_orbit_coupling_eV": 4.88, "spin_orbit_coupling_included": false, "bare_ionisation_energy_eV": 6.82, "bare_electron_affinity_eV": 1.17}, "fit": "1 cell of AlN(11-20) on 1 of Ba₄As₂O(001), with [1-100] along [010], in 26.4 Å² and 69 atoms; the film is strained by +3.3% and −4.4% in the plane and +0.9% along its normal", "values": {"valence_offset_eV": -2.67, "conduction_offset_eV": 1.84, "work_of_separation_J_per_m2": 0.95, "shortest_distance_across_A": 2.63, "interface_dipole_eV": 0.88, "alignment": "straddling (type I), with the lower conduction edge in Ba₄As₂O and the higher valence edge in Ba₄As₂O"}, "standard_errors": {}, "definitions": {"valence_offset_eV": "The film's valence edge less the substrate's.", "conduction_offset_eV": "The film's conduction edge less the substrate's.", "work_of_separation_J_per_m2": "The energy to part the interface into two relaxed slabs, with the film still strained.", "shortest_distance_across_A": "The shortest distance between an atom of the substrate and one of the film.", "interface_dipole_eV": "How far joining raises the film's levels against the substrate's, from where a common vacuum level puts them."}, "search": ["the learned potential PET-MAD, with D3's dispersion, relaxed 32 placings, and has a work of separation of 1.03 J/m² for this one", "Ba₄As₂O ends, before relaxing and in one cell of its face, in Ba, As at 0.7 Å", "AlN ends, before relaxing and in one cell of its face, in Al₂N₂, Al₂N₂ at 1.6 Å"], "other_endings": [], "bonding": "shortest distance across 2.63 Å (Al–As, the film's atom first); contacts within 1.17 times their covalent radii and 0.7 Å of both atoms' shortest: Al–As 3.8 per nm² at 2.63 Å, N–Ba 7.6 per nm² at 2.77–3.20 Å, Al–Ba 3.8 per nm² at 3.10 Å", "structure": {"cell_A": [[5.136, 0.0, 0.0], [0.0, 5.136, 0.0], [0.0, 0.0, 56.0]], "symbols": "Ba As Ba Ba O As Ba Ba As Ba Ba O As Ba Ba As Ba Ba O As Ba Al Al N N Al Al N N Al Al N N Al Al N N Al Al N N Al Al N N Al Al N N Al Al N N Al Al N N Al Al N N Al Al N N Al Al N N", "substrate_atoms": 21, "positions_from_the_learned_potential_A": [[0.0, 0.01, 6.66], [2.56, 2.57, 7.4], [2.57, 0.0, 9.64], [5.13, 2.57, 9.64], [0.0, 0.0, 9.23], [2.57, 2.57, 12.13], [0.0, 0.0, 12.81], [2.57, 2.57, 15.39], [0.0, 0.0, 16.07], [0.0, 2.57, 18.41], [2.57, 0.0, 18.41], [2.57, 2.57, 18.41], [0.0, 0.0, 20.75], [2.57, 2.57, 21.43], [0.0, 0.0, 24.01], [2.57, 2.57, 24.69], [2.58, 5.13, 26.99], [5.05, 2.57, 27.06], [0.04, 0.0, 26.7], [2.43, 2.55, 29.36], [0.57, 0.08, 30.2], [1.43, 0.27, 49.17], [0.0, 2.84, 49.17], [1.59, 2.04, 49.34], [4.97, 4.61, 49.34], [4.13, 0.15, 47.83], [2.43, 2.72, 47.83], [4.16, 2.07, 47.79], [2.4, 4.64, 47.8], [1.57, 0.17, 46.21], [4.99, 2.73, 46.21], [1.61, 2.09, 46.23], [4.96, 4.65, 46.23], [4.14, 0.17, 44.67], [2.42, 2.74, 44.67], [4.16, 2.08, 44.67], [2.4, 4.65, 44.67], [1.58, 0.17, 43.11], [4.98, 2.73, 43.11], [1.6, 2.09, 43.11], [4.97, 4.65, 43.11], [4.15, 0.17, 41.54], [2.42, 2.73, 41.54], [4.16, 2.09, 41.54], [2.4, 4.65, 41.54], [1.58, 0.17, 39.98], [4.98, 2.73, 39.98], [1.6, 2.09, 39.98], [4.97, 4.65, 39.98], [4.15, 0.17, 38.42], [2.42, 2.73, 38.41], [4.16, 2.09, 38.41], [2.4, 4.65, 38.41], [1.57, 0.17, 36.87], [4.99, 2.73, 36.86], [1.61, 2.09, 36.83], [4.97, 4.64, 36.87], [4.12, 0.17, 35.37], [2.43, 2.73, 35.26], [4.18, 2.08, 35.28], [2.37, 4.66, 35.29], [1.5, 0.17, 33.75], [5.02, 2.73, 33.69], [1.64, 2.09, 33.64], [4.92, 4.64, 33.77], [3.81, 0.37, 32.61], [2.55, 2.82, 32.01], [4.22, 2.05, 32.18], [2.31, 4.65, 32.19]], "relaxed_positions_A": [[0.0, 0.01, 6.66], [2.56, 2.57, 7.4], [2.57, 0.0, 9.64], [5.13, 2.57, 9.64], [0.0, 0.0, 9.23], [2.57, 2.57, 12.13], [0.0, 0.0, 12.81], [2.57, 2.57, 15.39], [0.0, 0.0, 16.07], [0.0, 2.57, 18.41], [2.57, 0.0, 18.41], [2.57, 2.57, 18.41], [0.0, 0.0, 20.75], [2.57, 2.57, 21.43], [0.0, 0.0, 24.01], [2.57, 2.57, 24.69], [2.6, 5.13, 26.96], [5.06, 2.57, 27.07], [0.06, 0.01, 26.85], [2.42, 2.54, 29.35], [0.53, 0.07, 30.11], [1.42, 0.27, 49.18], [-0.0, 2.83, 49.17], [1.59, 2.04, 49.34], [4.97, 4.6, 49.34], [4.13, 0.15, 47.84], [2.43, 2.72, 47.84], [4.16, 2.07, 47.8], [2.39, 4.64, 47.8], [1.57, 0.16, 46.22], [4.99, 2.73, 46.22], [1.6, 2.08, 46.24], [4.95, 4.65, 46.24], [4.14, 0.17, 44.67], [2.41, 2.73, 44.67], [4.16, 2.08, 44.67], [2.39, 4.65, 44.67], [1.57, 0.17, 43.11], [4.98, 2.73, 43.11], [1.59, 2.08, 43.11], [4.96, 4.65, 43.11], [4.14, 0.17, 41.55], [2.41, 2.73, 41.55], [4.16, 2.08, 41.55], [2.39, 4.65, 41.55], [1.57, 0.17, 39.98], [4.98, 2.73, 39.98], [1.59, 2.08, 39.98], [4.96, 4.65, 39.98], [4.14, 0.17, 38.42], [2.41, 2.73, 38.42], [4.16, 2.08, 38.42], [2.39, 4.65, 38.42], [1.57, 0.17, 36.86], [4.99, 2.73, 36.85], [1.61, 2.09, 36.84], [4.96, 4.64, 36.87], [4.12, 0.16, 35.35], [2.42, 2.73, 35.24], [4.18, 2.08, 35.28], [2.37, 4.66, 35.28], [1.49, 0.16, 33.72], [5.02, 2.72, 33.67], [1.64, 2.08, 33.63], [4.91, 4.63, 33.76], [3.81, 0.35, 32.58], [2.54, 2.8, 31.97], [4.22, 2.04, 32.17], [2.3, 4.64, 32.17]], "largest_force_eV_per_A": 0.066}, "run_times": ["structure search with the learned potential PET-MAD and D3 (69 atoms): 137 s on 16 vCPUs (Intel Xeon).", "r²SCAN+rVV10 potentials and edges of a bulk crystal in our DFT code, 2 runs (4 to 7 atoms): 4 to 6 s each on 16 vCPUs (AMD EPYC).", "HSE06 band edges of a bulk crystal in our DFT code, 2 runs (4 to 7 atoms): 8 to 10 s each on 16 vCPUs (AMD EPYC, Intel Xeon).", "r²SCAN+rVV10 relaxation of a slab in our DFT code, 3 runs (21 to 69 atoms): 62 to 288 s each on 16 vCPUs (Intel Xeon).", "r²SCAN+rVV10 single point of a slab in our DFT code, 3 runs (21 to 69 atoms): 16 to 51 s each on 16 vCPUs (Intel Xeon)."]}